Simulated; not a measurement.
{"formula": "BaCmCl5", "space_group": "C2/c", "property": "effective masses", "method": {"name": "r²SCAN+rVV10 without spin–orbit coupling or phonons, as the bare bands' conductivity masses, averaged over each edge's carriers at 300 K", "program": "The DFT code and BoltzTraP2 26.3.1", "known_error": "We have no test on magnets or on bands as narrow as its electrons', whose masses depend strongly on the functional, and whose real carriers often hop as small polarons."}, "notes": ["A carrier's mass is the harmonic mean over directions.", "The distance to the next band is the least at one k-point, among the states within 0.1 eV of the edge.", "A density-of-states mass is that of one band with both spins which would hold as many carriers.", "The moments are held in their order, which a real crystal may have lost at 300 K. Another order, even of nearly the same energy, can halve or double a heavy mass.", "Values are capped at 50 mₑ. A heavier mass is only rough, and the interpolation's noise can make it far too light.", "In reality an actinide's 5f bands are much changed by spin–orbit coupling and by correlation, which are left out, so the figures for any edge that is made of them are only a rough guide.", "Coordinates of k are in the reciprocal axes of the conventional cell.", "The remaining notes are on the crystal's structure and ground state.", "Nearly all the compounds of Cm from which the hull is built are copies of like elements' compounds, so a missing competing phase is likelier than usual.", "The gap of a halide in r²SCAN+rVV10 is typically 25 to 35% too narrow, by our tests.", "With spin–orbit coupling a gap in r²SCAN+rVV10 is usually too narrow, so it needn't be nearer the real one than the gap without.", "r²SCAN+rVV10 can choose the wrong magnetic order, or give one to a crystal that really has none."], "caution": "Some of these results are doubtful; see the notes after them.", "structure": {"cell": {"a": 5.514, "b": 19.308, "c": 6.852, "beta": 92.94}, "sites": [["Ba", "4e", 0, 0.1727, 0.25], ["Cm", "4e", 0, 0.422, 0.25], ["Cl", "4e", 0, 0.8707, 0.25], ["Cl", "8f", 0.007, 0.3096, 0.9945], ["Cl", "8f", 0.2465, 0.4667, 0.5999]], "relaxed_in": "r²SCAN+rVV10", "starting_structure": "a guess, made by putting other elements into another crystal's structure, with its cell estimated from like compounds, by learned potentials and a fit to DFT's volumes"}, "values": {"electron_mass_mₑ": "over 50", "electron_masses_by_direction_mₑ": {"at 11° from [10−1]": 43, "at 23° from [101]": "over 50", "along b": "over 50"}, "electron_density_of_states_mass_mₑ": 17, "effective_density_of_conduction_states_at_300_K_per_cm3": 1.8e+21, "conduction_bottom_at": "zone-boundary point k = (0.5, 0.5, 0)", "distance_to_the_next_conduction_band_of_its_spin_eV": 0.0, "distance_to_the_conduction_bottom_of_the_other_spin_eV": 0.77, "hole_mass_mₑ": 1.6, "hole_masses_by_direction_mₑ": {"at 18° from [10−1]": 0.9, "at 5° from [101]": 1.8, "along b": 6.4}, "hole_density_of_states_mass_mₑ": 1.1, "effective_density_of_valence_states_at_300_K_per_cm3": 2.9e+19, "valence_top_at": "Γ", "distance_to_the_next_valence_band_of_its_spin_eV": 0.31, "distance_to_the_valence_top_of_the_other_spin_eV": 0.22}, "ground_state": {"method": "r²SCAN+rVV10", "program": "dft", "energy_above_hull_meV_per_atom": 0, "magnetic_order": "ferromagnetic", "kind_of_order_is_decided_in_this_method": false}, "notes_on_the_results": {"notes": ["Electrons, whose edge lies at the zone-boundary point k = (0.5, 0.5, 0): 43.4 mₑ at 11° from [10−1], 66 at 23° from [101] and 1300 along b, with a harmonic mean of 77. Their density-of-states mass, that of one band with both spins which would hold as many carriers as all their valleys do, is 17.4 mₑ. At the edge's own wavevector, the next band of its spin lies 0.03 eV higher. Among the states within 0.1 eV of the edge, that vertical distance falls to zero. The other spin's edge lies about 0.77 eV higher.", "HSE06 puts the conduction bottom at Γ, so the electrons' masses may differ from these.", "The remaining notes are on the crystal's structure and ground state.", "The magnetic order is undecided, since the lowest states are too close to rank with confidence.", "The gap depends on the order: in r²SCAN+rVV10 and on the same k-points, another state, with opposed spins and no net moment, has a gap that is 0.11 eV wider."]}, "run_times": {"this_property": ["r²SCAN+rVV10 single point with band energies, 5 runs (14 atoms, 144 k-points, spin-polarised): from 37 s (bands at 56 k-points) to 2.6 min (bands at 320 k-points) on 16 vCPUs, summing to 8.8 min.", "BoltzTraP2, band interpolation and Boltzmann transport (14 atoms, 20 bands, 422 irreducible k-points): 9 s on 4 vCPUs (Intel Xeon).", "Together these used 2.4 vCPU-hours."]}}